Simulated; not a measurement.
{"series": "Reactions with BCl3 in the gas: exchange of ligands, by its B–Cl, at a precursor's Br", "what_changes": "the precursor, which may be a fragment of one or the product of its earlier exchanges, and may never have been made", "about": "These values are gathered from the members' own records, and the series may have further members that aren't given here. A pair of members is compared in the methods that have both. The methods disagree on it if two put it in opposite orders, each by more than any stated margin, and it's otherwise too close to tell if one is within that margin. Signs are counted likewise. A percentage is null where the mean size is within the margin. Agreement between methods doesn't show that they're right.", "quantities": [{"quantity": "the reaction's enthalpy at 298 K, in kJ/mol", "methods_and_checks": ["Single points in def2-TZVPD in PySCF, on ωB97X-D3(BJ) structures (or in a few cases ωB97X-V's) that the learned potential OrbMol-v2 proposed, with harmonic thermal terms. Each is one reaction of free molecules in the gas, which was listed by rule, and the pair may react faster in another way. Against measurements on small molecules, ωB97M-V missed three of our five marks. Its reaction enthalpies are off by 7 kJ/mol on average (8%) in 27 cases with no transition metal, which passed, and by 20 (24%) in 14 with one, which missed. Its 16 rates of abstraction are off threefold on average, which passed. Its 12 other rates are off twentyfold, and their changes between like cases by 106%, which missed. The worst are its only two of transition metals: Ti(NMe2)4 with NH3 is ten million times too slow, for no known reason, and Fe(CO)4 with H2, which changes spin, 20,000 times too fast. Its 20 activation energies are off by 7 kJ/mol (42%), which missed. In that order CCSD(T), which lacks that Ti case, is off by 6%, 16%, elevenfold, eightfold and 21%. Four more cases have no calculated rate. Nearly all the rates are of silanes and germanes, and none is of Mo, W, Ru, Rh or Ir, nor of an exchange between centres, a silylation, an addition to an oxo or a transfer of O."], "members": [{"member": "BBr3 + BCl3 → BBr2Cl + BBrCl2", "ωB97M-V": 0.3, "PW6B95-D3(BJ)": 0.6, "PBE0-D3(BJ)": 0.5, "r²SCAN-D4": 0.3}, {"member": "MoBr4 + BCl3 → MoBr3Cl + BBrCl2 (MoBr4 as a triplet) (MoBr3Cl as a triplet)", "note": "Its own record has doubts.", "ωB97M-V": 18.2, "PW6B95-D3(BJ)": 20.2, "PBE0-D3(BJ)": 19.0, "r²SCAN-D4": 18.1}, {"member": "MoO2Br2 + BCl3 → MoO2BrCl + BBrCl2", "ωB97M-V": 16.1, "PW6B95-D3(BJ)": 17.5, "PBE0-D3(BJ)": 16.5, "r²SCAN-D4": 15.6}, {"member": "NbBr5 + BCl3 → NbBr4Cl + BBrCl2", "ωB97M-V": 10.5, "PW6B95-D3(BJ)": 13.6, "PBE0-D3(BJ)": 12.5, "r²SCAN-D4": 10.5}, {"member": "ScBr3 + BCl3 → ScBr2Cl + BBrCl2", "ωB97M-V": 12.2, "PW6B95-D3(BJ)": 12.8, "PBE0-D3(BJ)": 12.4, "r²SCAN-D4": 12.3}, {"member": "SiBr4 + BCl3 → SiBr3Cl + BBrCl2", "ωB97M-V": 5.9, "PW6B95-D3(BJ)": 6.9, "PBE0-D3(BJ)": 6.8, "r²SCAN-D4": 5.3}, {"member": "TaBr5 + BCl3 → TaBr4Cl + BBrCl2", "ωB97M-V": 7.6, "PW6B95-D3(BJ)": 10.4, "PBE0-D3(BJ)": 9.3, "r²SCAN-D4": 7.4}, {"member": "TiBr4 + BCl3 → TiBr3Cl + BBrCl2", "ωB97M-V": 11.2, "PW6B95-D3(BJ)": 13.4, "PBE0-D3(BJ)": 12.2, "r²SCAN-D4": 11.8}, {"member": "WBr5 + BCl3 → WBr4Cl + BBrCl2", "note": "Its own record has doubts.", "ωB97M-V": 11.0, "PW6B95-D3(BJ)": 13.9, "PBE0-D3(BJ)": 12.5, "r²SCAN-D4": 10.6}], "agreement": {"margin": 4.0, "all methods": {"on_each_member's_sign": {"agree": 8, "disagree": 0, "too_close_to_tell": 1}, "on_each_pair's_order": {"agree": 20, "disagree": 0, "too_close_to_tell": 16}}, "PW6B95-D3(BJ) against ωB97M-V": {"on_each_member's_sign": {"agree": 8, "disagree": 0, "too_close_to_tell": 1}, "on_each_pair's_order": {"agree": 21, "disagree": 0, "too_close_to_tell": 15}, "mean_difference": 1.81, "mean_absolute_difference_as_percent_of_the_mean_size": 17.5, "mean_absolute_difference_in_changes_between_members_as_percent_of_their_mean_size": 20.1}, "PBE0-D3(BJ) against ωB97M-V": {"on_each_member's_sign": {"agree": 8, "disagree": 0, "too_close_to_tell": 1}, "on_each_pair's_order": {"agree": 21, "disagree": 0, "too_close_to_tell": 15}, "mean_difference": 0.967, "mean_absolute_difference_as_percent_of_the_mean_size": 9.4, "mean_absolute_difference_in_changes_between_members_as_percent_of_their_mean_size": 12.6}, "r²SCAN-D4 against ωB97M-V": {"on_each_member's_sign": {"agree": 8, "disagree": 0, "too_close_to_tell": 1}, "on_each_pair's_order": {"agree": 23, "disagree": 0, "too_close_to_tell": 13}, "mean_difference": -0.122, "mean_absolute_difference_as_percent_of_the_mean_size": 2.7, "mean_absolute_difference_in_changes_between_members_as_percent_of_their_mean_size": 6.8}}}, {"quantity": "the enthalpy of the fastest path's highest saddle over the free reactants at 298 K, in kJ/mol", "methods_and_checks": ["Single points in def2-TZVPD in PySCF, on ωB97X-D3(BJ) structures (or in a few cases ωB97X-V's) that the learned potential OrbMol-v2 proposed, with harmonic thermal terms. Each is one reaction of free molecules in the gas, which was listed by rule, and the pair may react faster in another way. Against measurements on small molecules, ωB97M-V missed three of our five marks. Its reaction enthalpies are off by 7 kJ/mol on average (8%) in 27 cases with no transition metal, which passed, and by 20 (24%) in 14 with one, which missed. Its 16 rates of abstraction are off threefold on average, which passed. Its 12 other rates are off twentyfold, and their changes between like cases by 106%, which missed. The worst are its only two of transition metals: Ti(NMe2)4 with NH3 is ten million times too slow, for no known reason, and Fe(CO)4 with H2, which changes spin, 20,000 times too fast. Its 20 activation energies are off by 7 kJ/mol (42%), which missed. In that order CCSD(T), which lacks that Ti case, is off by 6%, 16%, elevenfold, eightfold and 21%. Four more cases have no calculated rate. Nearly all the rates are of silanes and germanes, and none is of Mo, W, Ru, Rh or Ir, nor of an exchange between centres, a silylation, an addition to an oxo or a transfer of O."], "members": [{"member": "BBr3 + BCl3 → BBr2Cl + BBrCl2", "ωB97M-V": 58.4, "PW6B95-D3(BJ)": 60.1, "PBE0-D3(BJ)": 50.8, "r²SCAN-D4": 59.6}, {"member": "MoBr4 + BCl3 → MoBr3Cl + BBrCl2 (MoBr4 as a triplet) (MoBr3Cl as a triplet)", "note": "Its own record has doubts.", "ωB97M-V": 18.5, "PW6B95-D3(BJ)": 20.1, "PBE0-D3(BJ)": 16.0, "r²SCAN-D4": 25.3}, {"member": "MoO2Br2 + BCl3 → MoO2BrCl + BBrCl2", "ωB97M-V": 46.9, "PW6B95-D3(BJ)": 48.8, "PBE0-D3(BJ)": 44.9, "r²SCAN-D4": 51.3}, {"member": "NbBr5 + BCl3 → NbBr4Cl + BBrCl2", "ωB97M-V": 12.3, "PW6B95-D3(BJ)": 10.9, "PBE0-D3(BJ)": 11.2, "r²SCAN-D4": 18.6}, {"member": "SiBr4 + BCl3 → SiBr3Cl + BBrCl2", "ωB97M-V": 139.1, "PW6B95-D3(BJ)": 133.2, "PBE0-D3(BJ)": 127.0, "r²SCAN-D4": 138.1}, {"member": "TaBr5 + BCl3 → TaBr4Cl + BBrCl2", "ωB97M-V": 7.2, "PW6B95-D3(BJ)": 6.6, "PBE0-D3(BJ)": 6.6, "r²SCAN-D4": 14.3}, {"member": "TiBr4 + BCl3 → TiBr3Cl + BBrCl2", "ωB97M-V": 46.2, "PW6B95-D3(BJ)": 42.6, "PBE0-D3(BJ)": 40.7, "r²SCAN-D4": 48.5}, {"member": "WBr5 + BCl3 → WBr4Cl + BBrCl2", "note": "Its own record has doubts.", "ωB97M-V": 14.7, "PW6B95-D3(BJ)": 11.5, "PBE0-D3(BJ)": 12.1, "r²SCAN-D4": 17.7}], "agreement": {"margin": 4.0, "all methods": {"on_each_member's_sign": {"agree": 8, "disagree": 0}, "on_each_pair's_order": {"agree": 24, "disagree": 0, "too_close_to_tell": 4}}, "PW6B95-D3(BJ) against ωB97M-V": {"on_each_member's_sign": {"agree": 8, "disagree": 0}, "on_each_pair's_order": {"agree": 25, "disagree": 0, "too_close_to_tell": 3}, "mean_difference": -1.19, "mean_absolute_difference_as_percent_of_the_mean_size": 5.8, "mean_absolute_difference_in_changes_between_members_as_percent_of_their_mean_size": 7.5}, "PBE0-D3(BJ) against ωB97M-V": {"on_each_member's_sign": {"agree": 8, "disagree": 0}, "on_each_pair's_order": {"agree": 25, "disagree": 0, "too_close_to_tell": 3}, "mean_difference": -4.25, "mean_absolute_difference_as_percent_of_the_mean_size": 9.9, "mean_absolute_difference_in_changes_between_members_as_percent_of_their_mean_size": 9.7}, "r²SCAN-D4 against ωB97M-V": {"on_each_member's_sign": {"agree": 8, "disagree": 0}, "on_each_pair's_order": {"agree": 24, "disagree": 0, "too_close_to_tell": 4}, "mean_difference": 3.76, "mean_absolute_difference_as_percent_of_the_mean_size": 9.4, "mean_absolute_difference_in_changes_between_members_as_percent_of_their_mean_size": 7.7}}}]}